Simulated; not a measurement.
{"series": "Diffusion of F along the Σ17 (530)[001] symmetric tilt boundary of metals", "what_changes": "the host", "about": "These values are gathered from the members' own records, and the series may have further members that aren't given here. A pair of members is compared in the methods that have both. The methods disagree on it if two put it in opposite orders, each by more than any stated margin, and it's otherwise too close to tell if one is within that margin. Signs are counted likewise. A percentage is null where the mean size is within the margin. Agreement between methods doesn't show that they're right.", "quantities": [{"quantity": "activation energy in the easiest direction, in eV", "methods_and_checks": ["r²SCAN forms and saddles in the DFT code, from a learned potential's search, with the other methods as single points on those structures, scaled to their own lattices. They're at 0 K, with one defect in a small periodic cell. Each activation energy counts from the lowest state in its own cell, so a boundary that binds the mover can have a higher one than the crystal and still carry more. H, B, C, N and O were made to travel only as interstitials. This sort missed its lab check, of activation energies in metals. Differences between guests in one metal were off by 0.41 eV, or 148% of their measured size. Differences between metals' self-diffusion were off by 0.50 eV, or 54% of their measured size. Most guests' measurements are of the triple product, which includes segregation, and were compared with the route's top over the guest in the perfect crystal. The median of three of our higher-energy boundaries stood for a polycrystal. Each was taken in its easiest direction, though a real polycrystal needs the harder ones too."], "members": [{"member": "Mo (bcc)", "r²SCAN": 0.8, "PBEsol": 0.78, "RPBE": 0.75}, {"member": "W (bcc)", "r²SCAN": 0.6, "PBEsol": 0.62, "RPBE": 0.62}], "agreement": {"margin": 0.05, "all methods": {"on_each_member's_sign": {"agree": 2, "disagree": 0}, "on_each_pair's_order": {"agree": 1, "disagree": 0}}, "PBEsol against r²SCAN": {"on_each_member's_sign": {"agree": 2, "disagree": 0}, "on_each_pair's_order": {"agree": 1, "disagree": 0}, "mean_difference": 0.0, "mean_absolute_difference_as_percent_of_the_mean_size": 2.9, "mean_absolute_difference_in_changes_between_members_as_percent_of_their_mean_size": 20.0}, "RPBE against r²SCAN": {"on_each_member's_sign": {"agree": 2, "disagree": 0}, "on_each_pair's_order": {"agree": 1, "disagree": 0}, "mean_difference": -0.015, "mean_absolute_difference_as_percent_of_the_mean_size": 5.0, "mean_absolute_difference_in_changes_between_members_as_percent_of_their_mean_size": 35.0}}}, {"quantity": "segregation energy of the lowest state, in eV (negative where it's bound)", "methods_and_checks": ["r²SCAN forms and saddles in the DFT code, from a learned potential's search, with the other methods as single points on those structures, scaled to their own lattices. They're at 0 K, with one defect in a small periodic cell. Each activation energy counts from the lowest state in its own cell, so a boundary that binds the mover can have a higher one than the crystal and still carry more. H, B, C, N and O were made to travel only as interstitials. This sort missed its lab check, of activation energies in metals. Differences between guests in one metal were off by 0.41 eV, or 148% of their measured size. Differences between metals' self-diffusion were off by 0.50 eV, or 54% of their measured size. Most guests' measurements are of the triple product, which includes segregation, and were compared with the route's top over the guest in the perfect crystal. The median of three of our higher-energy boundaries stood for a polycrystal. Each was taken in its easiest direction, though a real polycrystal needs the harder ones too."], "members": [{"member": "Mo (bcc)", "r²SCAN": -2.38, "PBEsol": -2.21, "RPBE": -2.14}, {"member": "W (bcc)", "r²SCAN": -3.09, "PBEsol": -2.83, "RPBE": -2.79}], "agreement": {"margin": 0.05, "all methods": {"on_each_member's_sign": {"agree": 2, "disagree": 0}, "on_each_pair's_order": {"agree": 1, "disagree": 0}}, "PBEsol against r²SCAN": {"on_each_member's_sign": {"agree": 2, "disagree": 0}, "on_each_pair's_order": {"agree": 1, "disagree": 0}, "mean_difference": 0.215, "mean_absolute_difference_as_percent_of_the_mean_size": 7.9, "mean_absolute_difference_in_changes_between_members_as_percent_of_their_mean_size": 12.7}, "RPBE against r²SCAN": {"on_each_member's_sign": {"agree": 2, "disagree": 0}, "on_each_pair's_order": {"agree": 1, "disagree": 0}, "mean_difference": 0.27, "mean_absolute_difference_as_percent_of_the_mean_size": 9.9, "mean_absolute_difference_in_changes_between_members_as_percent_of_their_mean_size": 8.5}}}, {"quantity": "activation energy in the easiest direction less the perfect crystal's, in eV", "methods_and_checks": ["r²SCAN forms and saddles in the DFT code, from a learned potential's search, with the other methods as single points on those structures, scaled to their own lattices. They're at 0 K, with one defect in a small periodic cell. Each activation energy counts from the lowest state in its own cell, so a boundary that binds the mover can have a higher one than the crystal and still carry more. H, B, C, N and O were made to travel only as interstitials. This sort missed its lab check, of activation energies in metals. Differences between guests in one metal were off by 0.41 eV, or 148% of their measured size. Differences between metals' self-diffusion were off by 0.50 eV, or 54% of their measured size. Most guests' measurements are of the triple product, which includes segregation, and were compared with the route's top over the guest in the perfect crystal. The median of three of our higher-energy boundaries stood for a polycrystal. Each was taken in its easiest direction, though a real polycrystal needs the harder ones too."], "members": [{"member": "Mo (bcc)", "r²SCAN": 0.23, "PBEsol": 0.13, "RPBE": 0.04}, {"member": "W (bcc)", "r²SCAN": -0.36, "PBEsol": -0.42, "RPBE": -0.52}], "agreement": {"margin": 0.05, "all methods": {"on_each_member's_sign": {"agree": 1, "disagree": 0, "too_close_to_tell": 1}, "on_each_pair's_order": {"agree": 1, "disagree": 0}}, "PBEsol against r²SCAN": {"on_each_member's_sign": {"agree": 2, "disagree": 0}, "on_each_pair's_order": {"agree": 1, "disagree": 0}, "mean_difference": -0.08, "mean_absolute_difference_as_percent_of_the_mean_size": 27.1, "mean_absolute_difference_in_changes_between_members_as_percent_of_their_mean_size": 6.8}, "RPBE against r²SCAN": {"on_each_member's_sign": {"agree": 1, "disagree": 0, "too_close_to_tell": 1}, "on_each_pair's_order": {"agree": 1, "disagree": 0}, "mean_difference": -0.175, "mean_absolute_difference_as_percent_of_the_mean_size": 59.3, "mean_absolute_difference_in_changes_between_members_as_percent_of_their_mean_size": 5.1}}}, {"quantity": "activation energy of that mover's dilute flux in the easiest direction less the perfect crystal's, in eV (with the segregation energy counted)", "methods_and_checks": ["r²SCAN forms and saddles in the DFT code, from a learned potential's search, with the other methods as single points on those structures, scaled to their own lattices. They're at 0 K, with one defect in a small periodic cell. Each activation energy counts from the lowest state in its own cell, so a boundary that binds the mover can have a higher one than the crystal and still carry more. H, B, C, N and O were made to travel only as interstitials. This sort missed its lab check, of activation energies in metals. Differences between guests in one metal were off by 0.41 eV, or 148% of their measured size. Differences between metals' self-diffusion were off by 0.50 eV, or 54% of their measured size. Most guests' measurements are of the triple product, which includes segregation, and were compared with the route's top over the guest in the perfect crystal. The median of three of our higher-energy boundaries stood for a polycrystal. Each was taken in its easiest direction, though a real polycrystal needs the harder ones too."], "members": [{"member": "Mo (bcc)", "r²SCAN": -2.14, "PBEsol": -2.08, "RPBE": -2.11}, {"member": "W (bcc)", "r²SCAN": -3.45, "PBEsol": -3.25, "RPBE": -3.32}], "agreement": {"margin": 0.05, "all methods": {"on_each_member's_sign": {"agree": 2, "disagree": 0}, "on_each_pair's_order": {"agree": 1, "disagree": 0}}, "PBEsol against r²SCAN": {"on_each_member's_sign": {"agree": 2, "disagree": 0}, "on_each_pair's_order": {"agree": 1, "disagree": 0}, "mean_difference": 0.13, "mean_absolute_difference_as_percent_of_the_mean_size": 4.7, "mean_absolute_difference_in_changes_between_members_as_percent_of_their_mean_size": 10.7}, "RPBE against r²SCAN": {"on_each_member's_sign": {"agree": 2, "disagree": 0}, "on_each_pair's_order": {"agree": 1, "disagree": 0}, "mean_difference": 0.08, "mean_absolute_difference_as_percent_of_the_mean_size": 2.9, "mean_absolute_difference_in_changes_between_members_as_percent_of_their_mean_size": 7.6}}}]}